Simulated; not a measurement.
{"formula": "YAg2Al5", "space_group": "Immm", "property": "Bader charges", "method": {"name": "r²SCAN, with Bader's analysis of the density", "program": "our DFT code", "known_error": "In our tests on over 100 crystals, our DFT code's and VASP's mean charges of an element differed by 0.01 e in the median, and by about 0.3 e at most, in perchlorates, where our DFT code's match a calculation with all the electrons."}, "notes": ["Sites are numbered by element in the order of the structure's list, and are given only where an element's atoms differ by 0.05 e or more.", "A Bader charge is not an oxidation state: in a salt it's usually smaller, and in an alloy it also counts how the atoms share the space.", "Our own script averages the atoms' charges, and gives any maximum of the density on a bond between two like atoms of a non-metal or metalloid to those atoms.", "Electrons between the atoms, as in an electride, count as an atom's unless the density has a maximum there."], "structure": {"cell": {"a": 4.04, "b": 7.443, "c": 9.933}, "sites": [["Y", "2a", 0, 0, 0], ["Ag", "4j", 0.5, 0, 0.2405], ["Al", "2d", 0.5, 0, 0.5], ["Al", "8l", 0, 0.186, 0.3594]], "relaxed_in": "r²SCAN", "starting_structure": "a guess, made by putting other elements into a known structure and scaling its cell"}, "values": {"mean_charges_e": {"Y": 1.69, "Ag": -2.46, "Al": 0.65}, "charges_of_unlike_sites_e": {"Al1": 0.45, "Al2": 0.69}, "mean_basin_volumes_Å3": {"Y": 17.4, "Ag": 29.7, "Al": 14.5}}, "ground_state": {"method": "r²SCAN", "program": "our DFT code", "energy_above_hull_meV_per_atom": 58, "magnetic_order": "none"}, "run_times": {"this_property": ["Our DFT code, r²SCAN single point with Bader charges (8 atoms, 576 k-points): 36 s on 4 vCPUs (AMD EPYC)."]}}